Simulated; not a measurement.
{"title": "Ordered monolayers of R–SH (R = octyl) on bare Ni(111)", "method": "Plane-wave PAW DFT in VASP 6.6.1, at 0 K with no vibrations. rev-vdW-DF2 relaxed the structures, and r²SCAN+rVV10, optB88-vdW and BEEF-vdW are single points on those. The three vdW-DFs use VASP's recommended PAW datasets at 500 eV, and r²SCAN+rVV10 harder ones at 600 eV. The single points have real-space projectors, a dipole correction and on a metal a finer mesh of k-points than the relaxations. Smearing is Gaussian, of 0.15 eV on a metal and otherwise 0.03, and energies are extrapolated to none. At each density, rigid molecules with extended chains were packed from random starts, the learned potential PET-MAD-S with D3 relaxed and varied the best of those, and DFT relaxed the lowest few. The free molecule is the lowest of up to four conformers, with its chain extended. The face is a ferromagnet, with collinear spins.", "known_errors": "This kind of calculation missed our marks against measured monolayers, each of which was compared at its measured density, or else at the one with the lowest energy per molecule. For 33 layers the change of work function was off by 0.5 to 0.6 eV (69 to 87%, by the functional), mostly too negative, which is about as poor as guessing one value. Only 8 of those were measured from a clean face, and there rev-vdW-DF2 was off by 0.4 eV (56%). The tilts of 22 were off by 23° (109%), mostly too large. The thicknesses of 13 were off by 18%, and the densities of 18 by 19%, both mostly too small. The energies are unchecked. A second, harder search of 55 random layers found a packing over 0.1 eV lower for 3 of them, by up to 0.3 eV (16%). It moved their changes of work function, which depend strongly on the packing, by about 0.14 eV (12%) on average, and by up to 1.6 eV. Finer k-points moved 16 layers' energies by at most 0.02 eV (0.3% on average). The layer is a perfect crystal with at most three molecules in its cell, on a flat face. So small a cell can space the heads unevenly, which overstates a layer's crowding. A real layer has disordered chains, domains and pinholes, and may rebuild the face, as thiolates do on Cu, Ag and Au by binding adatoms. The search started from the stated form of the head, with acidic protons free to move, so another form may be lower. No barrier to forming the layer, or to its falling apart, was calculated. The energies leave out the entropy that a gas loses on binding, and any solvent, so they don't by themselves say which density forms. ", "face": {"name": "bare Ni(111)", "made": "The slab was cut from the bulk crystal, with 4 atomic layers. The lowest 2 are held at the bulk's places. It keeps the lattice constants of r²SCAN+rVV10, and was relaxed again in each layer's own cell."}, "molecule": {"formula": "C₈H₁₈S", "smiles": "SCCCCCCCC", "R": "octyl"}, "equation": "R–SH → RS* + ½ H₂", "notation": "* marks what is on the face, and a negative energy is downhill from the clean face and the gas. A tilt is from the face's normal, and the thickness runs from the clean face's highest atom to each molecule's highest, both other than H, and is averaged over the cell's molecules. The change of work function is that of the vacuum level over the face, against that under the slab. The change of moment is the whole cell's spin less the clean slab's, and is uncertain by about 0.2 μB, a third of a thiolate's.", "layers": [{"molecules_per_nm²": 5.5, "area_per_molecule_Å²": 18.2, "molecules_in_the_cell": 2, "k_points": "5×10, and 4×7 in r²SCAN+rVV10", "energy_of_the_equation_per_molecule_eV": {"rev-vdW-DF2": -2.28, "r²SCAN+rVV10": -2.43, "optB88-vdW": -2.5, "BEEF-vdW": -1.67}, "energy_per_area_in_rev-vdW-DF2_eV_per_nm²": -12.5, "change_of_work_function_eV": {"rev-vdW-DF2": -1.84, "r²SCAN+rVV10": -1.66, "optB88-vdW": -1.77, "BEEF-vdW": -1.63}, "change_of_moment_per_molecule_μB": {"rev-vdW-DF2": -0.3, "r²SCAN+rVV10": -0.3, "optB88-vdW": -0.3, "BEEF-vdW": -0.3}, "work_function_of_the_clean_slab_eV": {"rev-vdW-DF2": 5.38, "r²SCAN+rVV10": 5.02, "optB88-vdW": 5.39, "BEEF-vdW": 5.28}, "tilt_of_each_tail_degrees": [22, 21], "thickness_Å": 11.4, "gauche_bonds_within_the_cell's_tails": 0, "each_molecule's_bonds_to_the_face_Å": ["S–Ni 2.17, S–Ni 2.18", "S–Ni 2.16, S–Ni 2.18, S–Ni 2.35"], "packings_relaxed_with_the_potential": 80, "DFT's_other_packings_above_it_eV_per_molecule": [0.05, 0.09]}, {"molecules_per_nm²": 4.81, "area_per_molecule_Å²": 20.8, "molecules_in_the_cell": 1, "k_points": "8×10, and 6×7 in r²SCAN+rVV10", "energy_of_the_equation_per_molecule_eV": {"rev-vdW-DF2": -2.24, "r²SCAN+rVV10": -2.38, "optB88-vdW": -2.46, "BEEF-vdW": -1.64}, "energy_per_area_in_rev-vdW-DF2_eV_per_nm²": -10.8, "change_of_work_function_eV": {"rev-vdW-DF2": -2.04, "r²SCAN+rVV10": -1.89, "optB88-vdW": -1.99, "BEEF-vdW": -1.85}, "change_of_moment_per_molecule_μB": {"rev-vdW-DF2": -0.4, "r²SCAN+rVV10": -0.6, "optB88-vdW": -0.4, "BEEF-vdW": -0.4}, "work_function_of_the_clean_slab_eV": {"rev-vdW-DF2": 5.36, "r²SCAN+rVV10": 5.0, "optB88-vdW": 5.38, "BEEF-vdW": 5.27}, "tilt_of_each_tail_degrees": [36], "thickness_Å": 10.2, "gauche_bonds_within_the_cell's_tails": 0, "each_molecule's_bonds_to_the_face_Å": ["S–Ni 2.15, S–Ni 2.16, S–Ni 2.33"], "packings_relaxed_with_the_potential": 56, "DFT's_other_packings_above_it_eV_per_molecule": [0.01, 0.02]}, {"molecules_per_nm²": 3.85, "area_per_molecule_Å²": 26.0, "molecules_in_the_cell": 1, "k_points": "7×10, and 5×8 in r²SCAN+rVV10", "energy_of_the_equation_per_molecule_eV": {"rev-vdW-DF2": -2.27, "r²SCAN+rVV10": -2.44, "optB88-vdW": -2.49, "BEEF-vdW": -1.56}, "energy_per_area_in_rev-vdW-DF2_eV_per_nm²": -8.7, "change_of_work_function_eV": {"rev-vdW-DF2": -1.37, "r²SCAN+rVV10": -1.28, "optB88-vdW": -1.33, "BEEF-vdW": -1.19}, "change_of_moment_per_molecule_μB": {"rev-vdW-DF2": -0.3, "r²SCAN+rVV10": -0.2, "optB88-vdW": -0.3, "BEEF-vdW": -0.2}, "work_function_of_the_clean_slab_eV": {"rev-vdW-DF2": 5.37, "r²SCAN+rVV10": 5.03, "optB88-vdW": 5.39, "BEEF-vdW": 5.28}, "tilt_of_each_tail_degrees": [52], "thickness_Å": 8.3, "gauche_bonds_within_the_cell's_tails": 0, "each_molecule's_bonds_to_the_face_Å": ["S–Ni 2.17, S–Ni 2.19, S–Ni 2.73"], "packings_relaxed_with_the_potential": 56, "DFT's_other_packings_above_it_eV_per_molecule": [0.0, 0.05]}], "between_the_densities": {"molecules_per_nm²_with_the_lowest_energy_per_molecule": {"rev-vdW-DF2": 5.5, "r²SCAN+rVV10": 3.85, "optB88-vdW": 5.5, "BEEF-vdW": 5.5}, "one_density_is_within_0.05_eV_of_the_lowest_in_every_method": true, "energy_of_each_added_molecule_eV": {"from 3.85 to 4.81 per nm²": {"rev-vdW-DF2": -2.1, "r²SCAN+rVV10": -2.1, "optB88-vdW": -2.3, "BEEF-vdW": -2.0}, "from 4.81 to 5.50 per nm²": {"rev-vdW-DF2": -2.5, "r²SCAN+rVV10": -2.8, "optB88-vdW": -2.8, "BEEF-vdW": -1.9}}, "note": "An added molecule's energy is a small difference between two layers, which magnifies their errors several times."}, "structure_of_one_layer": {"molecules_per_nm²": 4.81, "cell_Å": [[-4.901, 0.0, 0.0], [0.0, -4.244, 0.0], [0.0, 0.0, 36.0]], "atoms_Å": ["Ni -2.45 -2.83 1.00 held", "Ni -1.23 -3.54 3.00 held", "Ni -4.90 -0.01 5.05", "Ni -3.71 -0.66 7.09", "Ni 0.00 -2.83 1.00 held", "Ni -3.68 -3.54 3.00 held", "Ni -2.45 0.00 5.03", "Ni -1.20 -0.68 7.09", "Ni -1.23 -0.71 1.00 held", "Ni 0.00 -1.41 3.00 held", "Ni -3.67 -2.12 5.01", "Ni -2.44 -2.83 7.02", "Ni -3.68 -0.71 1.00 held", "Ni -2.45 -1.41 3.00 held", "Ni -1.22 -2.12 5.01", "Ni -4.90 -2.81 6.99", "S 2.43 -5.51 8.74", "C 2.63 -4.45 10.27", "C 1.29 -4.10 10.90", "C 1.49 -3.42 12.26", "C 0.19 -3.07 12.98", "C 0.43 -2.42 14.34", "C -0.85 -2.07 15.10", "C -0.58 -1.46 16.48", "C -1.85 -1.09 17.24", "H 3.19 -3.55 9.98", "H 3.25 -5.06 10.95", "H 0.69 -5.02 11.02", "H 0.73 -3.45 10.21", "H 2.09 -2.50 12.13", "H 2.09 -4.08 12.91", "H -0.42 -3.99 13.12", "H -0.43 -2.40 12.35", "H 1.04 -3.10 14.96", "H 1.03 -1.50 14.21", "H -1.46 -1.36 14.50", "H -1.47 -2.97 15.22", "H 0.05 -0.56 16.36", "H 0.02 -2.17 17.08", "H -2.48 -1.98 17.41", "H -1.63 -0.64 18.22", "H -2.46 -0.36 16.67"]}, "run_times": ["rev-vdW-DF2 relaxation of a molecule in VASP, with the learned potential PET-MAD-S choosing the steps, 2 runs (27 atoms): 268 to 273 s each on 32 vCPUs (AMD EPYC).", "single points of a molecule in VASP, in rev-vdW-DF2, optB88-vdW, BEEF-vdW (27 atoms): 271 s on 32 vCPUs (AMD EPYC).", "single points of a molecule in VASP, in r²SCAN+rVV10 (27 atoms): 659 s on 32 vCPUs (AMD EPYC).", "rev-vdW-DF2 relaxation of a molecule in VASP, with the learned potential PET-MAD-S choosing the steps (2 atoms): 160 s on 8 vCPUs (AMD EPYC).", "single points of a molecule in VASP, in rev-vdW-DF2, optB88-vdW, BEEF-vdW (2 atoms): 206 s on 8 vCPUs (AMD EPYC).", "single points of a molecule in VASP, in r²SCAN+rVV10 (2 atoms): 183 s on 8 vCPUs (AMD EPYC).", "search over packings with the learned potential PET-MAD-S and D3 (80 atoms): 278 s on 32 vCPUs (AMD EPYC).", "rev-vdW-DF2 relaxation in VASP, with the learned potential PET-MAD-S choosing the steps, 3 runs (80 atoms): 5,854 to 12,329 s each on 32 vCPUs (AMD EPYC).", "rev-vdW-DF2 relaxation in VASP, with the learned potential PET-MAD-S choosing the steps, 13 runs (16 to 46 atoms): 904 to 12,340 s each on 16 vCPUs (AMD EPYC).", "single points in VASP, in rev-vdW-DF2, optB88-vdW, BEEF-vdW, with spin, 8 runs (16 to 80 atoms): 1,719 to 7,857 s each on 32 vCPUs (AMD EPYC, Intel Xeon).", "single points in VASP, in r²SCAN+rVV10, with spin, 6 runs (16 to 80 atoms): 3,352 to 17,779 s each on 32 vCPUs (AMD EPYC, Intel Xeon).", "search over packings with the learned potential PET-MAD-S and D3, 2 runs (42 to 46 atoms): 163 to 183 s each on 16 vCPUs (AMD EPYC, Intel Xeon)."]}